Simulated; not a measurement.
{"formula": "Ra2RuF8", "space_group": "C2/m", "property": "Bader charges", "method": {"name": "r²SCAN, with Bader's analysis of the density", "program": "our DFT code", "known_error": "In our tests on over 100 crystals, our DFT code's and VASP's mean charges of an element differed by 0.01 e in the median, and by about 0.3 e at most, in perchlorates, where our DFT code's match a calculation with all the electrons."}, "notes": ["Sites are numbered by element in the order of the structure's list, and are given only where an element's atoms differ by 0.05 e or more.", "A Bader charge is not an oxidation state: in a salt it's usually smaller, and in an alloy it also counts how the atoms share the space.", "Our own script averages the atoms' charges, and gives any maximum of the density on a bond between two like atoms of a non-metal or metalloid to those atoms.", "The values leave out spin–orbit coupling.", "The remaining notes are on the crystal's structure and ground state.", "Nearly all the compounds of Ra from which the hull is built are copies of like elements' compounds, so a missing competing phase is likelier than usual.", "The magnetic orders were compared without spin–orbit coupling, which is strong on Ru, and can change which is lowest.", "r²SCAN can choose the wrong magnetic order, or give one to a crystal that really has none."], "caution": "The crystal's structure or ground state is in some doubt; see the notes after the results.", "structure": {"cell": {"a": 10.957, "b": 8.15, "c": 5.064, "beta": 109.93}, "sites": [["Ra", "4i", 0.3338, 0, 0.6398], ["Ru", "2a", 0, 0, 0], ["F", "4i", 0.1039, 0, 0.7739], ["F", "4i", 0.4103, 0, 0.1948], ["F", "8j", 0.1154, 0.1665, 0.2384]], "relaxed_in": "r²SCAN", "starting_structure": "a guess, made by putting other elements into another crystal's structure, with its cell estimated from like compounds, by learned potentials and a fit to DFT's volumes"}, "values": {"mean_charges_e": {"Ra": 1.78, "Ru": 2.22, "F": -0.72}, "charges_of_unlike_sites_e": {"F1": -0.62, "F2": -0.86, "F3": -0.7}, "mean_basin_volumes_Å3": {"Ra": 28.7, "Ru": 10.7, "F": 16.6}}, "ground_state": {"method": "r²SCAN", "program": "our DFT code", "energy_above_hull_meV_per_atom": 47, "magnetic_order": "antiferromagnetic", "kind_of_order_is_decided_in_this_method": false}, "notes_on_the_results": {"notes": ["The basins leave out 5% of the cell, where the density is under 0.001 electrons per bohr³.", "The remaining notes are on the crystal's structure and ground state.", "The magnetic order is undecided, since the lowest states are too close to rank with confidence.", "The gap depends on the order: in r²SCAN and on the same k-points, another state, with a net moment of 2.0 μB per formula unit, has a gap that is 0.06 eV narrower.", "Without a U, the gap in r²SCAN of a compound with moments on an open d shell can be several times too narrow."]}, "run_times": {"this_property": ["Our DFT code, r²SCAN single point with Bader charges (22 atoms, 112 k-points, spin-polarised): 78 s on 16 vCPUs (Intel Xeon)."]}}